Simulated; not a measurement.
{"formula": "Rb2ZnSi2O6", "space_group": "C222_1", "property": "relaxed structure and formation energy", "method": {"name": "r²SCAN", "program": "dft", "known_error": "On oxides and halides in our tests, it missed measured formation enthalpies by 0.07 eV per atom and volumes by 1% on average. Its competing phases and elements may have used any of our builds. Put on one zero, their energies agreed within 0.13 meV per atom in nine of ten, but about one magnetic run in fifty ended in another state."}, "notes": ["A learned potential took the relaxation's first steps, and DFT finished it. No distortion of lower symmetry was looked for, except any that an order of spins or orbitals brings, so the crystal may be unstable against one.", "The hull is built from a list of measured and predicted phases of these elements, in the same method. Most of those were relaxed by a learned potential and then loosely by DFT, which in a few left the potential's cell as it was.", "A label such as O1 counts that element's sites, in the structure's order.", "The formation energy is relative to bcc Rb, hcp Zn, diamond Si and O₂ molecules.", "Our list of phases has no other structure of this formula, so none was compared.", "The gap in r²SCAN is typically 20 to 30% too narrow, by our tests."], "structure": {"cell": {"a": 6.571, "b": 9.616, "c": 10.51}, "sites": [["Rb", "8c", 0.1107, 0.172, 0.4211], ["Zn", "4b", 0, 0.8121, 0.25], ["Si", "8c", 0.1493, 0.4787, 0.6381], ["O", "4a", 0.4746, 0, 0], ["O", "4b", 0, 0.4574, 0.25], ["O", "8c", 0.1467, 0.0707, 0.8679], ["O", "8c", 0.1868, 0.3154, 0.6619]], "relaxed_in": "r²SCAN", "before_relaxation": {"source": "a guess, made by putting other elements into another crystal's structure, and relaxing or resizing it with learned potentials", "space_group": "C222_1", "cell": {"a": 6.544, "b": 9.663, "c": 10.531}, "sites": [["Rb", "8c", 0.1125, 0.173, 0.4199], ["Zn", "4b", 0, 0.8153, 0.25], ["Si", "8c", 0.148, 0.476, 0.6375], ["O", "4a", 0.4758, 0, 0], ["O", "4b", 0, 0.4606, 0.25], ["O", "8c", 0.1457, 0.0663, 0.8669], ["O", "8c", 0.1831, 0.3129, 0.6594]]}}, "values": {"formation_energy_eV_per_atom": -2.569, "energy_above_hull_meV_per_atom": 0, "cohesive_energy_eV_per_atom": 5.24, "band_gap_eV": 4.69, "gap_is_direct": false, "least_direct_gap_eV": 4.76, "density_g_per_cm3": 3.89, "volume_Å3_per_atom": 15.09, "magnetic_order": "none", "dimensions_of_bonding": 3, "is_polar": false, "nearest_neighbours_Å": {"Si–O": 1.61, "Zn–O": 1.93, "Rb–O": 2.92}, "neighbours": {"Rb": "9 O at 2.92 to 3.36 Å [2 more O at 3.75 to 3.84 Å]", "Zn": "4 O (2 at 1.93 and 2 at 1.97 Å) [ZnO₄ tetrahedron, angles 103 to 112°]", "Si": "4 O (2 at 1.61, 1 at 1.65 and 1 at 1.68 Å) [SiO₄ tetrahedron, angles 106 to 115°]", "O1": "2 Si at 1.68 Å (122° apart) and 4 Rb (2 at 3.29 and 2 at 3.31 Å)", "O2": "2 Si at 1.65 Å (136° apart) and 2 Rb at 3.36 Å", "O3 and O4": "1 Si at 1.61 Å, 1 Zn at 1.93 to 1.97 Å (Si–O–Zn 126 to 135°) and 3 Rb at 2.92 to 3.03 Å"}, "shortest_distances_of_other_pairs_Å": {"Si–Si": 2.93, "Zn–Si": 3.19, "Rb–Zn": 3.4, "Rb–Si": 3.42, "Rb–Rb": 3.7}, "lowest_mixture_of_other_formulas": [{"formula": "Rb2ZnSi3O8", "space_group": "P1", "share_of_atoms": 0.636, "formation_energy_eV_per_atom": -2.677, "structure_is_by_analogy": true}, {"formula": "Rb2ZnSiO4", "space_group": "Pca2_1", "share_of_atoms": 0.364, "formation_energy_eV_per_atom": -2.31, "structure_is_by_analogy": true}], "energy_above_that_mixture_meV_per_atom": -25}, "notes_on_the_results": {"notes": ["Through its 4 O, Zn shares corners with 4 Si. Through its 4 O, Si shares corners with 2 Zn and 2 Si (Si–O–Si 122 to 136°). That count leaves out Rb.", "The relaxed crystal is itself among the listed phases, one built by analogy with a form of K₂ZnSi₂O₆.", "No moments survive from a start with parallel spins.", "The band gap is indirect, from the zone-boundary point k = (0, 1, 0) to Γ. The least direct gap lies at Γ. Here k is in the reciprocal axes of the conventional cell."]}, "run_times": {"relaxation_and_ground_state": ["The learned potential PET-MAD, first guess at the structure, which DFT may not use (22 atoms): 13 s on 4 vCPUs (AMD EPYC).", "r²SCAN single point (22 atoms, 32 k-points, spin-polarised): 20 s on 4 vCPUs (Intel Xeon).", "r²SCAN single point (22 atoms, 144 k-points): 13 s on 16 vCPUs (Intel Xeon).", "r²SCAN relaxation (22 atoms, 32 k-points, 5 steps): 10 s on 16 vCPUs (AMD EPYC).", "r²SCAN single point with band energies (22 atoms, 32 k-points, bands at 56 k-points): 14 s on 16 vCPUs (Intel Xeon).", "r²SCAN single point with band energies (22 atoms, 32 k-points, bands at 8 k-points): 11 s on 4 vCPUs (AMD EPYC).", "Together these used 13 vCPU-minutes."]}}